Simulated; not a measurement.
{"material": "F-43m AlAs(111)A on R3m Sb₂TeSe₂(0001)", "family": "junctions of semiconductors and insulators", "design": {"substrate": "Sb2TeSe2", "film": "AlAs", "fit": 1}, "method": "One abrupt interface between two stoichiometric slabs in vacuum, at 0 K, with the film strained to the substrate. Indices are on the axes of each space group's standard setting. Each crystal was relaxed beforehand in r²SCAN+rVV10 in VASP. The learned potential PET-MAD ranked its faces and endings, and with D3 chose the arrangement, and but for magnetic metals and some other magnets set the film's thinning and inner displacements and each slab's far face, which DFT holds as they are. r²SCAN+rVV10 in our DFT code (PAW, 480 eV, dipole correction) relaxed up to 6 Å on each side of the interface, and the same atoms of each slab alone, for up to three pairs of endings. The values are those of the pair with the highest work of separation less the cost of its two cuts, which is the potential's less what the bare slabs gain in DFT. Band edges are those of the unstrained bulk crystals in HSE06, plus any spin–orbit shift, lined up by the atoms' potentials in each slab's middle, and followed to the interface along any field there. The spin–orbit shifts of Sb₂TeSe₂ are HSE06's own, on that build. They're how far the whole zone's edges move, against the mean potential, when the coupling is turned on. The spin–orbit shifts of AlAs are from r²SCAN in VASP. A bare slab's levels follow its field only until a band edge reaches the Fermi level, but the dipole follows it all the way, as the joined cell's levels do.", "check_against_measurements": {"summary": "The valence offsets were compared with published measurements on 103 pairs, whatever face was measured, and the conduction offsets on 40, many of them derived from measured gaps. They were 0.91 and 0.93 eV off (root mean square). Half of the valence offsets were within 0.38 eV, but 19 missed by over 1 eV, and the worst by 3.9 eV. Sorted afterwards, those with a face that is said to be made neutral by a partly filled plane, or with a warning of a field, did no better than predicting no change, and those with a gap of over 6 eV were about 1.2 eV off. The work and the dipole are unchecked. About a fifth of the library was added after this comparison: most of its magnets, ordered alloys and semimetals, every crystal of over 24 atoms, and those with Pr, Nd or a noble gas.", "properties": {"valence offset": {"bar": "missed, with a mean error in a change of 0.92 eV, against a bar of 0.35 and 1.76 for predicting no change", "least_change_taken_as_resolved": "0.95 eV"}, "conduction offset": {"bar": "missed, with a mean error in a change of 0.70 eV, against a bar of 0.35 and 1.42 for predicting no change", "least_change_taken_as_resolved": "0.95 eV"}}}, "known_limit": "Our DFT code often warns that a k-mesh, which is shifted off Γ, lacks the crystal's symmetry. For 107 bulk crystals with that warning, the HSE06 gaps were within 0.1 eV of VASP's. Its effect on the slabs is untested.", "warnings": ["Nothing tests how far the two crystals would react in time, or whether this interface could be grown. Other faces, endings or oxygen contents can give very different values."], "caution": "Some of these results are doubtful; see the notes after them.", "substrate": {"formula": "Sb2TeSe2", "space_group": "R3m", "lattice_lengths_A": [4.113, 4.113, 29.757], "face": "(0001)", "cells_in_the_ending": 1, "outer_planes_before_relaxing": "Te, Sb at 1.8 Å", "on_the_relaxed_bare_face": "each element's outermost atom lies at a depth of 0.0 Å for Te, 1.8 Å for Sb and 3.6 Å for Se", "hse06_gap_eV": 0.33, "r2scan_rvv10_gap_without_spin_orbit_coupling_eV": 0.57, "spin_orbit_coupling_included": true, "bare_ionisation_energy_eV": null, "bare_electron_affinity_eV": null}, "film": {"formula": "AlAs", "space_group": "F-43m", "lattice_lengths_A": [5.667, 5.667, 5.667], "face": "(111)A", "cells_in_the_ending": 4, "outer_planes_before_relaxing": "As, Al₄ at 2.5 Å", "on_the_relaxed_bare_face": "each element's outermost atom lies at a depth of 0.0 Å for As and 1.5 Å for Al", "note": "The lattice lengths are the unstrained crystal's, and the bare levels the strained film's.", "hse06_gap_eV": 1.98, "r2scan_rvv10_gap_without_spin_orbit_coupling_eV": 1.76, "spin_orbit_coupling_included": true, "bare_ionisation_energy_eV": 6.1, "bare_electron_affinity_eV": 4.12}, "fit": "4 cells of AlAs(111)A on 4 of Sb₂TeSe₂(0001), with [1-10] along [1-210], in 58.6 Å² and 116 atoms; the film is strained by +2.6% and +2.6% in the plane and −1.1% along its normal", "values": {"valence_offset_eV": -1.04, "conduction_offset_eV": 0.6, "work_of_separation_J_per_m2": 0.69, "shortest_distance_across_A": 2.59, "interface_dipole_eV": 0.11, "alignment": "straddling (type I), with the lower conduction edge in Sb₂TeSe₂ and the higher valence edge in Sb₂TeSe₂"}, "standard_errors": {"valence_offset_eV": 0.1, "conduction_offset_eV": 0.1, "interface_dipole_eV": 0.1}, "definitions": {"valence_offset_eV": "The film's valence edge less the substrate's.", "conduction_offset_eV": "The film's conduction edge less the substrate's.", "work_of_separation_J_per_m2": "The energy to part the interface into two relaxed slabs, with the film still strained.", "shortest_distance_across_A": "The shortest distance between an atom of the substrate and one of the film.", "interface_dipole_eV": "How far joining raises the film's levels against the substrate's, from where a common vacuum level puts them.", "standard_errors": "Rough allowances for tied endings, a field in a slab, charge in r²SCAN's bands or a semimetal's gap on the k-mesh. They aren't statistical, and leave out the method's own error."}, "search": ["the learned potential PET-MAD, with D3's dispersion, relaxed 32 placings of 2 pairs of endings, and has a work of separation of 0.60 J/m² for this one", "Sb₂TeSe₂ ends, before relaxing and in one cell of its face, in Te, Sb at 1.8 Å", "AlAs(111)A is made neutral by a partly filled outer plane, and ends, before relaxing and in 4 cells of its face, in As, Al₄ at 2.5 Å"], "other_endings": ["in the same DFT with AlAs ending in Al₃, As₄ at 0.8 Å, which ranks 0.08 J/m² behind: valence offset +0.30 eV, conduction offset +1.94 eV, dipole +0.52 eV and work of separation 0.46 J/m², with a bare ionisation energy of 5.17 eV for AlAs and Al–Te nearest across (its joined cell's furthest atom, of Al, moved 0.55 Å; less sure, for a field in a slab and states deep in a bare slab's gap)"], "bonding": "shortest distance across 2.59 Å (Al–Te, the film's atom first); contacts within 1.17 times their covalent radii and 0.7 Å of both atoms' shortest: Al–Te 5.1 per nm² at 2.59–2.69 Å, As–Sb 1.7 per nm² at 2.63 Å, As–Te 1.7 per nm² at 2.66 Å", "structure": {"cell_A": [[8.227, 0.0, 0.0], [-4.113, 7.125, 0.0], [0.0, 0.0, 64.0]], "symbols": "Se Sb Se Sb Te Se Sb Se Sb Te Se Sb Se Sb Te Se Sb Se Sb Te Se Sb Se Sb Te Se Sb Se Sb Te Se Sb Se Sb Te Se Sb Se Sb Te Se Sb Se Sb Te Se Sb Se Sb Te Se Sb Se Sb Te Se Sb Se Sb Te As As As Al Al Al Al As As As As Al Al Al Al As As As As Al Al Al Al As As As As Al Al Al Al As As As As Al Al Al Al As As As As Al Al Al Al As As As As Al Al Al Al As", "substrate_atoms": 60, "positions_from_the_learned_potential_A": [[0.01, 2.37, 6.75], [2.06, 3.56, 8.24], [2.06, 1.19, 10.08], [0.0, 2.37, 11.92], [0.0, 0.0, 13.69], [2.06, 1.19, 16.68], [-0.0, 2.37, 18.19], [0.0, 0.0, 20.0], [2.06, 1.19, 21.84], [0.0, 2.37, 23.61], [0.0, 0.0, 26.6], [2.06, 1.19, 28.11], [0.0, 2.47, 29.89], [0.12, 6.46, 32.28], [-2.42, 6.18, 34.25], [-2.05, 5.94, 6.75], [0.0, 7.12, 8.24], [0.01, 4.75, 10.08], [-2.06, 5.94, 11.92], [-2.06, 3.56, 13.69], [0.0, 4.75, 16.68], [-2.06, 5.94, 18.19], [-2.06, 3.56, 20.0], [0.0, 4.75, 21.84], [-2.06, 5.94, 23.61], [-2.06, 3.56, 26.6], [-0.0, 4.75, 28.11], [-2.15, 5.92, 29.92], [2.33, 1.52, 32.94], [0.09, 3.19, 34.39], [4.12, 2.37, 6.75], [-2.05, 3.56, 8.24], [6.18, 1.19, 10.08], [4.11, 2.37, 11.92], [4.11, 0.0, 13.69], [6.17, 1.19, 16.68], [4.11, 2.37, 18.19], [4.11, 0.0, 20.0], [6.17, 1.19, 21.84], [4.11, 2.37, 23.61], [4.11, 0.0, 26.6], [6.17, 1.19, 28.11], [4.19, 2.42, 29.98], [3.45, 5.39, 32.25], [6.65, 0.84, 32.9], [2.06, 5.94, 6.75], [-4.11, 7.12, 8.24], [4.12, 4.75, 10.08], [2.06, 5.94, 11.92], [2.06, 3.56, 13.69], [4.11, 4.75, 16.68], [2.06, 5.94, 18.19], [2.06, 3.56, 20.0], [4.11, 4.75, 21.84], [2.06, 5.94, 23.61], [2.06, 3.56, 26.6], [4.11, 4.75, 28.11], [2.08, 5.86, 29.84], [-1.97, 3.51, 31.24], [4.32, 2.81, 34.42], [5.96, 3.82, 57.25], [1.77, 3.82, 57.25], [7.98, 0.33, 57.25], [2.28, 5.95, 56.22], [-2.78, 5.95, 56.22], [3.87, 3.2, 56.21], [-0.25, 2.66, 56.24], [-0.24, 2.65, 53.78], [3.87, 2.63, 53.82], [-2.28, 6.23, 53.82], [1.8, 6.23, 53.82], [3.87, 5.03, 53.04], [-0.24, 5.01, 53.05], [5.95, 1.47, 53.05], [1.8, 1.48, 53.04], [1.82, 1.46, 50.58], [5.94, 1.46, 50.58], [-0.23, 5.02, 50.58], [3.88, 5.02, 50.58], [5.94, 3.83, 49.81], [1.82, 3.83, 49.81], [7.99, 0.27, 49.81], [3.88, 0.27, 49.81], [3.88, 0.27, 47.35], [7.99, 0.27, 47.35], [1.82, 3.83, 47.35], [5.94, 3.83, 47.35], [-0.23, 2.64, 46.57], [3.88, 2.64, 46.57], [-2.29, 6.21, 46.57], [1.82, 6.21, 46.57], [1.82, 6.21, 44.11], [-2.29, 6.21, 44.11], [3.88, 2.64, 44.11], [-0.23, 2.64, 44.11], [1.82, 1.46, 43.34], [5.94, 1.46, 43.34], [-0.23, 5.02, 43.34], [3.88, 5.02, 43.34], [3.88, 5.02, 40.88], [-0.23, 5.02, 40.88], [5.94, 1.46, 40.88], [1.82, 1.46, 40.88], [3.88, 0.26, 40.12], [7.98, 0.27, 40.09], [1.83, 3.84, 40.18], [5.94, 3.84, 40.14], [5.95, 3.85, 37.68], [1.86, 3.81, 37.74], [7.94, 0.28, 37.58], [3.89, 0.23, 37.62], [1.81, 6.12, 36.81], [-2.31, 6.22, 36.92], [3.89, 2.63, 36.97], [-0.19, 2.69, 36.94], [1.53, 5.43, 34.34]], "relaxed_positions_A": [[0.01, 2.37, 6.75], [2.06, 3.56, 8.24], [2.06, 1.19, 10.08], [0.0, 2.37, 11.92], [0.0, 0.0, 13.69], [2.06, 1.19, 16.68], [0.0, 2.37, 18.19], [0.0, 0.0, 20.0], [2.06, 1.19, 21.84], [0.0, 2.37, 23.61], [0.0, 0.0, 26.6], [2.06, 1.19, 28.11], [-0.01, 2.49, 29.97], [0.28, 6.39, 33.08], [-2.62, 6.11, 34.93], [-2.05, 5.94, 6.75], [0.0, 7.12, 8.24], [0.01, 4.75, 10.08], [-2.06, 5.94, 11.92], [-2.06, 3.56, 13.69], [0.0, 4.75, 16.68], [-2.06, 5.94, 18.19], [-2.06, 3.56, 20.0], [0.0, 4.75, 21.84], [-2.06, 5.94, 23.61], [-2.06, 3.56, 26.6], [0.0, 4.75, 28.11], [-2.08, 5.88, 29.99], [2.01, 1.51, 33.81], [-0.07, 3.24, 35.03], [4.12, 2.37, 6.75], [-2.05, 3.56, 8.24], [6.18, 1.19, 10.08], [4.11, 2.37, 11.92], [4.11, 0.0, 13.69], [6.17, 1.19, 16.68], [4.11, 2.37, 18.19], [4.11, 0.0, 20.0], [6.17, 1.19, 21.84], [4.11, 2.37, 23.61], [4.11, 0.0, 26.6], [6.17, 1.19, 28.11], [4.16, 2.4, 30.02], [2.74, 5.13, 32.07], [6.8, 0.68, 32.93], [2.06, 5.94, 6.75], [-4.11, 7.12, 8.24], [4.12, 4.75, 10.08], [2.06, 5.94, 11.92], [2.06, 3.56, 13.69], [4.11, 4.75, 16.68], [2.06, 5.94, 18.19], [2.06, 3.56, 20.0], [4.11, 4.75, 21.84], [2.06, 5.94, 23.61], [2.06, 3.56, 26.6], [4.11, 4.75, 28.11], [2.06, 5.92, 29.71], [-2.05, 3.54, 31.22], [4.24, 2.58, 35.05], [5.79, 3.82, 57.93], [1.6, 3.82, 57.92], [7.81, 0.33, 57.92], [2.12, 5.95, 56.9], [-2.95, 5.95, 56.9], [3.7, 3.2, 56.89], [-0.42, 2.67, 56.92], [-0.41, 2.66, 54.46], [3.7, 2.63, 54.5], [-2.45, 6.23, 54.5], [1.63, 6.23, 54.5], [3.71, 5.03, 53.71], [-0.41, 5.01, 53.72], [5.78, 1.48, 53.72], [1.63, 1.48, 53.72], [1.66, 1.46, 51.26], [5.77, 1.46, 51.26], [-0.4, 5.02, 51.26], [3.71, 5.02, 51.26], [5.77, 3.83, 50.48], [1.66, 3.83, 50.48], [7.83, 0.27, 50.48], [3.71, 0.27, 50.48], [3.71, 0.27, 48.02], [7.83, 0.27, 48.02], [1.66, 3.83, 48.02], [5.77, 3.83, 48.02], [-0.4, 2.65, 47.25], [3.71, 2.65, 47.25], [-2.46, 6.21, 47.25], [1.66, 6.21, 47.25], [1.66, 6.21, 44.79], [-2.46, 6.21, 44.79], [3.71, 2.65, 44.79], [-0.4, 2.65, 44.79], [1.66, 1.46, 44.01], [5.77, 1.46, 44.01], [-0.4, 5.02, 44.01], [3.71, 5.02, 44.01], [3.71, 5.02, 41.55], [-0.4, 5.02, 41.55], [5.77, 1.46, 41.55], [1.66, 1.46, 41.55], [3.71, 0.27, 40.79], [7.81, 0.27, 40.74], [1.67, 3.83, 40.83], [5.77, 3.84, 40.78], [5.8, 3.86, 38.32], [1.71, 3.82, 38.39], [7.76, 0.25, 38.24], [3.69, 0.26, 38.33], [1.55, 6.14, 37.47], [-2.47, 6.24, 37.53], [3.75, 2.63, 37.59], [-0.34, 2.67, 37.64], [1.59, 5.31, 35.1]], "largest_force_eV_per_A": 0.033}, "notes_on_the_results": {"warnings": ["The slab of Sb₂TeSe₂ carries a field, by which its levels are put 0.57 eV lower at the interface than in its middle. The values are less sure for that.", "In the slab of Sb₂TeSe₂, the elements' potentials have shifted from the bulk's by amounts that differ by 0.32 eV, and their mean places its edges.", "Alone, the slab of Sb₂TeSe₂ has states deep in its gap, as a face that isn't fully reconstructed does. Its bare levels, the dipole and the work may therefore be far from a real surface's, and so may the line-up where the crystals hardly bond.", "Spin–orbit coupling may close or invert Sb₂TeSe₂'s gap, so its edges may be out by a few tenths of an eV.", "The slab of AlAs carries a field, by which its levels are put 0.30 eV lower at the interface than in its middle. The values are less sure for that.", "Alone, the slab of AlAs has states deep in its gap, as a face that isn't fully reconstructed does. Its bare levels, the dipole and the work may therefore be far from a real surface's, and so may the line-up where the crystals hardly bond.", "The joined cell has next to no gap in r²SCAN, so the offsets depend on how the states there are filled.", "The joined cell has rearranged, moving an atom of Sb in Sb₂TeSe₂ by 2.9 Å, and another search could end elsewhere.", "The crystals have begun to react or mix, and the values include that. These atoms have lost at least half of their shortest bonds to their own crystal, and are bonded to the other: 1 Sb of Sb₂TeSe₂ (from Se to As) and 1 Te of Sb₂TeSe₂ (from Sb to Al).", "Alone, the slab of AlAs has rearranged, moving an atom of As by 2.5 Å. Its bare levels are that slab's, and the work is measured against it.", "The comparison with measurements had no search of the whole zone, and took every spin–orbit shift from r²SCAN, so it doesn't test how the edges of Sb₂TeSe₂ are found here."], "why_null": "Values of bare_ionisation_energy_eV and bare_electron_affinity_eV that aren't known to be sound are left out."}, "run_times": ["structure search with the learned potential PET-MAD and D3 (116 atoms): 321 s on 16 vCPUs (AMD EPYC).", "r²SCAN+rVV10 potentials and edges of a bulk crystal in our DFT code, 2 runs (2 to 5 atoms): 4 to 6 s each on 16 vCPUs (AMD EPYC).", "HSE06 band edges of a bulk crystal in our DFT code, 2 runs (2 to 5 atoms): 6 to 21 s each on 16 vCPUs (AMD EPYC, Intel Xeon).", "r²SCAN+rVV10 relaxation of a slab in our DFT code, 5 runs (56 to 116 atoms): 35 to 1,247 s each on 16 vCPUs (AMD EPYC, Intel Xeon).", "r²SCAN+rVV10 single point of a slab in our DFT code, 5 runs (56 to 116 atoms): 55 to 322 s each on 16 vCPUs (AMD EPYC, Intel Xeon).", "HSE06 band edges of Sb₂TeSe₂, at listed points and over the zone, in our DFT code (5 atoms): 22 s on 16 vCPUs (Intel Xeon).", "HSE06 band edges of Sb₂TeSe₂ over the zone, without and with spin–orbit coupling, each started from r²SCAN, in our DFT code (5 atoms): 251 s on 16 vCPUs (Intel Xeon).", "HSE06 band edges of AlAs, at listed points and over the zone, in our DFT code (2 atoms): 8 s on 16 vCPUs (AMD EPYC)."]}